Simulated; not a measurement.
{"formula": "Fr4AuCl3", "space_group": "Cmmm", "property": "effective masses", "method": {"name": "r²SCAN+rVV10 without spin–orbit coupling or phonons, as the bare bands' conductivity masses, averaged over each edge's carriers at 300 K", "program": "The DFT code and BoltzTraP2 26.3.1", "known_error": "In our tests against HSE06 with spin–orbit coupling, r²SCAN's mean masses were 8% off for the electrons of 12 semiconductors and 13% off for the holes of nine, which were mostly too light."}, "notes": ["A carrier's mass is the harmonic mean over directions.", "The distance to the next band is the least at one k-point, among the states within 0.1 eV of the edge.", "Spin–orbit coupling on its heavy atoms can change the masses markedly.", "Coordinates of k are in the reciprocal axes of the conventional cell.", "The remaining notes are on the crystal's structure and ground state.", "Nearly all the compounds of Fr from which the hull is built are copies of like elements' compounds, so a missing competing phase is likelier than usual.", "In our tests on compounds of Rh, Ir, Pd, Pt or Au with oxygen or a halogen, the gap in r²SCAN+rVV10 was typically 30 to 50% narrower than HSE06's, which may itself be too wide."], "structure": {"cell": {"a": 10.078, "b": 14.208, "c": 5.011}, "sites": [["Fr", "4g", 0.2442, 0, 0], ["Fr", "4j", 0, 0.2476, 0.5], ["Au", "2c", 0.5, 0, 0.5], ["Cl", "2d", 0, 0, 0.5], ["Cl", "4e", 0.25, 0.25, 0]], "relaxed_in": "r²SCAN+rVV10", "starting_structure": "a guess, made by putting other elements into another crystal's structure, with its cell estimated from like compounds, by learned potentials and a fit to DFT's volumes"}, "values": {"electron_mass_mₑ": 0.6, "electron_masses_by_direction_mₑ": {"along c": 0.44, "along a": 0.47, "along b": 1.6}, "electron_density_of_states_mass_mₑ": 0.99, "effective_density_of_conduction_states_at_300_K_per_cm3": 2.5e+19, "conduction_bottom_at": "zone-boundary point k = (0.5, 0.5, 0)", "distance_to_the_next_conduction_band_eV": 0.59, "hole_mass_mₑ": 3.0, "hole_masses_by_direction_mₑ": {"along c": 1.6, "along b": 3.9, "along a": 6.9}, "hole_density_of_states_mass_mₑ": 3.7, "effective_density_of_valence_states_at_300_K_per_cm3": 1.8e+20, "valence_top_at": "zone-boundary point k = (0.5, 0.5, 0.5)", "distance_to_the_next_valence_band_eV": 1.04}, "ground_state": {"method": "r²SCAN+rVV10", "program": "dft", "energy_above_hull_meV_per_atom": 66, "magnetic_order": "none"}, "run_times": {"this_property": ["r²SCAN+rVV10 single point with band energies (8 atoms, 32 k-points, bands at 33 k-points): 41 s on 4 vCPUs (Intel Xeon).", "r²SCAN+rVV10 single point with band energies, 5 runs (8 atoms, 32 k-points): from 17 s (bands at 91 k-points) to 36 s (bands at 320 k-points) on 16 vCPUs (Intel Xeon), summing to 2.4 min.", "BoltzTraP2, band interpolation and Boltzmann transport (8 atoms, 2 bands, 529 irreducible k-points): 8 s on 4 vCPUs (Intel Xeon).", "Together these used 41 vCPU-minutes."]}}